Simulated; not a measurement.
{"material": "P4/mbm Nb₃Si₂(100) on P-4m2 Si₃Ge(110) [diamond structure (100)]", "family": "metals on semiconductors and insulators", "design": {"substrate": "Si3Ge", "film": "Nb3Si2", "fit": 1}, "method": "One abrupt interface between two stoichiometric slabs in vacuum, at 0 K, with the film strained to the substrate. Indices are on the axes of each space group's standard setting. Each crystal was relaxed beforehand in r²SCAN+rVV10 in VASP. The learned potential PET-MAD ranked its faces and endings, and with D3 chose the arrangement, and but for magnetic metals and some other magnets set the film's thinning and inner displacements and each slab's far face, which DFT holds as they are. r²SCAN+rVV10 in our DFT code (PAW, 480 eV, dipole correction) relaxed up to 6 Å on each side of the interface, and the same atoms of each slab alone, for up to three pairs of endings. The values are those of the pair with the highest work of separation less the cost of its two cuts, which is the potential's less what the bare slabs gain in DFT. Band edges are those of the unstrained bulk crystals in HSE06, plus any spin–orbit shift from r²SCAN in VASP, lined up by the atoms' potentials in each slab's middle, and followed to the interface along any field there.", "check_against_measurements": {"summary": "The barriers were compared with published measurements on 249 pairs, whatever face was measured and with a pair's two barriers related by its measured gap, and were 0.45 eV off for electrons and 0.53 for holes (root mean square), with the largest misses on wide gaps. Their differences between two substrates under one metal beat predicting none, though for electrons only narrowly without the gaps of over 5 eV, but those between two metals on one substrate didn't: they were 0.44 eV off against 0.38, though 70% of those measured at 0.2 eV or more had the right sign. The works were compared with those of 62 pairs, mostly from liquid drops on ceramics or glass and then raised by 28% (the median by which the solid metals' calculated surface energies exceed their liquids' measured surface tensions), and were 0.76 J/m² too high on average, most of all on nitrides, SiC and diamond, and their differences were worse than predicting none (1.04 against 0.54 J/m²). The dipole is unchecked. Where two metals' barriers were calculated to differ by 0.65 eV or more, the measured difference was typically a third of that, so a ranking of metals is the calculation's, and may not hold in real contacts. The 25 electron barriers that were calculated at 0.6 eV or less, with 1.5 eV or more for holes, were 0.5 eV too low on average. About a fifth of the library was added after this comparison: most of its magnets, ordered alloys and semimetals, every crystal of over 24 atoms, and those with Pr, Nd or a noble gas. Eleven electron barriers with those metals, seven of them Cr's, were then 0.77 eV off, or 0.43 without Cr on BN, which was 2.2 eV too low. Three more were stopped unfinished.", "properties": {"electron barrier": {"bar": "missed, with an error in a change of substrate of 0.63 eV, against a bar of 0.40 and 1.31 for predicting no change", "least_change_taken_as_resolved": "0.65 eV"}, "hole barrier": {"bar": "missed, with an error in a change of substrate of 0.80 eV, against a bar of 0.40 and 1.71 for predicting no change", "least_change_taken_as_resolved": "0.8 eV"}}, "failed": {"a barrier's change between two metals on one substrate": "an error of 0.44 eV, against a bar of 0.40 and 0.38 for predicting no change", "work of separation": "an error in a change of 1.04 J/m², against a bar of 0.45 and 0.54 for predicting no change"}}, "known_limit": "Against measurements of liquid metals on crystals with a gap, this method's works of separation did worse than predicting no change. They are those of ideal, clean faces, and can be many times the measured ones, above all on diamond, SiC and nitrides.", "warnings": ["Under this face, Si₃Ge's ordered cell has planes with unlike shares of Si and Ge, where a random alloy's are alike. So its bare levels and the values belong to this ordering and ending, and needn't be the alloy's.", "Si₃Ge is a small ordered cell, which stands for a crystal whose mixed atoms are usually disordered. Its gap and band edges may differ from a random one's by a few tenths of an eV.", "Nothing tests how far the two crystals would react in time, or whether this interface could be grown. Other faces, endings or oxygen contents can give very different values."], "caution": "Some of these results are doubtful; see the notes after them.", "substrate": {"formula": "Si3Ge", "space_group": "P-4m2", "lattice_lengths_A": [3.868, 3.868, 5.496], "face": "(110)", "cells_in_the_ending": 1, "outer_planes_before_relaxing": "Si, SiGe at 1.4 Å, Si₂ at 2.7 Å (the cut goes through a plane of Si₂, and leaves it partly filled, with Si)", "on_the_relaxed_bare_face": "each element's outermost atom lies at a depth of 0.0 Å for Ge and 0.1 Å for Si", "hse06_gap_eV": 0.82, "r2scan_rvv10_gap_without_spin_orbit_coupling_eV": 0.47, "spin_orbit_coupling_included": true, "bare_ionisation_energy_eV": 4.94, "bare_electron_affinity_eV": 4.11}, "film": {"formula": "Nb3Si2", "space_group": "P4/mbm", "lattice_lengths_A": [6.72, 6.72, 3.497], "face": "(100)", "cells_in_the_ending": 1, "outer_planes_before_relaxing": "Nb, NbSi at 1.0 Å, NbSi at 2.4 Å", "on_the_relaxed_bare_face": "each element's outermost atom lies at a depth of 0.0 Å for Nb and 0.5 Å for Si", "note": "The lattice lengths are the unstrained crystal's, and the bare levels the strained film's.", "bare_work_function_eV": 3.43}, "fit": "5 cells of Nb₃Si₂(100) on 4 of Si₃Ge(110), with [01-1] along [1-1-1], in 120.3 Å² and 260 atoms; the film is strained by +3.0% and −0.7% in the plane and −0.7% along its normal", "values": {"electron_barrier_eV": 0.39, "hole_barrier_eV": 0.44, "work_of_separation_J_per_m2": 3.11, "shortest_distance_across_A": 2.31, "interface_dipole_eV": -1.07}, "standard_errors": {}, "definitions": {"electron_barrier_eV": "The substrate's conduction edge less the Fermi level.", "hole_barrier_eV": "The Fermi level less the substrate's valence edge.", "work_of_separation_J_per_m2": "The energy to part the interface into two relaxed slabs, with the film still strained.", "shortest_distance_across_A": "The shortest distance between an atom of the substrate and one of the film.", "interface_dipole_eV": "How far joining raises the film's levels against the substrate's, from where a common vacuum level puts them."}, "search": ["the learned potential PET-MAD, with D3's dispersion, relaxed 48 placings of 3 pairs of endings, and has a work of separation of 3.30 J/m² for this one", "Si₃Ge ends, before relaxing and in one cell of its face, in Si, SiGe at 1.4 Å, Si₂ at 2.7 Å (the cut goes through a plane of Si₂, and leaves it partly filled, with Si)", "Nb₃Si₂ ends, before relaxing and in one cell of its face, in Nb, NbSi at 1.0 Å, NbSi at 2.4 Å", "Si₃Ge's indices are on its ordered cell's axes, and its (110) is the (100) face of its parent diamond structure", "the far face of Si₃Ge, away from the interface, is capped with hydrogen, which the count of atoms includes"], "other_endings": ["in the same DFT with Nb₃Si₂ ending in NbSi, Nb at 1.2 Å, NbSi at 2.2 Å, which ranks 0.27 J/m² behind: electron barrier 0.39 eV, hole barrier 0.43 eV, dipole −0.11 eV and work of separation 3.04 J/m², with a bare work function of 4.39 eV for Nb₃Si₂ and Si–Si nearest across (its joined cell's furthest atom, of Si, moved 1.56 Å; less sure, for states deep in a bare slab's gap, a rearranged joined cell, a rearranged bare slab and the start of a reaction or of mixing)", "in the same DFT with Nb₃Si₂ ending in NbSi, NbSi at 1.5 Å, Nb at 2.5 Å, which ranks 0.90 J/m² behind: electron barrier 0.40 eV, hole barrier 0.42 eV, dipole −0.09 eV and work of separation 2.21 J/m², with a bare work function of 4.42 eV for Nb₃Si₂ and Si–Si nearest across (its joined cell's furthest atom, of Si, moved 1.54 Å; less sure, for states deep in a bare slab's gap, a rearranged joined cell, a rearranged bare slab and the start of a reaction or of mixing)"], "bonding": "shortest distance across 2.31 Å (Si–Si, the film's atom first); contacts within 1.17 times their covalent radii and 0.7 Å of both atoms' shortest: Si–Si 5.0 per nm² at 2.31–2.50 Å, Nb–Si 17.5 per nm² at 2.46–3.07 Å, Si–Ge 1.7 per nm² at 2.55–2.65 Å, Nb–Ge 7.5 per nm² at 2.55–2.96 Å", "structure": {"cell_A": [[5.47, 5.496, 0.0], [-10.941, 10.992, 0.0], [0.0, 0.0, 51.84]], "symbols": "Si Ge Si Si Si Ge Si Si Si Ge Si Si Si Ge Si Si Si Ge Si Si Si Ge Si Si Si Ge Si Si Si Ge Si Si Si Ge Si Si H H H H Si Ge Si Si Si Ge Si Si Si Ge Si Si Si Ge Si Si Si Ge Si Si Si Ge Si Si Si Ge Si Si Si Ge Si Si Si Ge Si Si H H H H Si Ge Si Si Si Ge Si Si Si Ge Si Si Si Ge Si Si Si Ge Si Si Si Ge Si Si Si Ge Si Si Si Ge Si Si Si Ge Si Si H H H H Si Ge Si Si Si Ge Si Si Si Ge Si Si Si Ge Si Si Si Ge Si Si Si Ge Si Si Si Ge Si Si Si Ge Si Si Si Ge Si Si H H H H Si Nb Nb Si Nb Si Nb Nb Si Nb Si Nb Nb Si Nb Si Nb Nb Si Nb Si Nb Nb Si Nb Si Nb Nb Si Nb Si Nb Nb Si Nb Si Nb Nb Si Nb Si Nb Nb Si Nb Si Nb Nb Si Nb Si Nb Nb Si Nb Si Nb Nb Si Nb Si Nb Nb Si Nb Si Nb Nb Si Nb Si Nb Nb Si Nb Si Nb Nb Si Nb Si Nb Nb Si Nb Si Nb Nb Si Nb Si Nb Nb Si Nb Si Nb Nb Si Nb", "substrate_atoms": 160, "positions_from_the_learned_potential_A": [[-1.43, 6.9, 7.68], [-5.54, 5.57, 9.04], [-2.69, 8.21, 9.1], [-4.12, 6.9, 10.42], [-1.34, 9.6, 10.42], [-2.74, 5.49, 11.78], [-5.46, 8.25, 11.8], [-1.37, 6.9, 13.15], [-4.1, 9.59, 13.16], [-5.47, 5.5, 14.52], [-2.74, 8.24, 14.52], [-4.1, 6.9, 15.89], [-1.37, 9.59, 15.89], [-2.74, 5.5, 17.26], [-5.47, 8.24, 17.26], [-1.37, 6.9, 18.63], [-4.1, 9.59, 18.63], [-5.47, 5.5, 19.99], [-2.74, 8.24, 19.99], [-4.1, 6.9, 21.36], [-1.37, 9.59, 21.36], [-2.74, 5.5, 22.73], [-5.47, 8.24, 22.73], [-1.37, 6.9, 24.1], [-4.1, 9.59, 24.1], [-5.47, 5.5, 25.46], [-2.74, 8.24, 25.46], [-4.11, 6.92, 26.8], [-1.41, 9.64, 26.79], [-2.63, 5.53, 28.05], [-5.53, 8.18, 28.19], [-1.19, 6.93, 29.34], [-3.95, 9.29, 29.5], [-5.17, 5.65, 30.83], [-2.56, 7.76, 30.97], [-1.47, 9.77, 31.77], [-2.29, 6.05, 6.82], [-0.57, 7.74, 6.81], [-4.7, 4.77, 8.06], [-3.51, 9.06, 8.2], [-1.43, 12.4, 7.68], [-5.54, 11.07, 9.04], [-8.16, 8.21, 9.1], [-4.12, 12.39, 10.42], [-6.82, 9.6, 10.42], [-2.74, 10.99, 11.78], [-5.46, 13.75, 11.8], [-6.84, 6.9, 13.15], [-4.1, 15.08, 13.16], [-5.47, 10.99, 14.52], [-8.21, 8.24, 14.52], [-4.1, 12.39, 15.89], [-6.84, 9.59, 15.89], [-2.74, 10.99, 17.26], [-5.47, 13.74, 17.26], [-6.84, 6.9, 18.63], [-4.1, 15.09, 18.63], [-5.47, 10.99, 19.99], [-8.21, 8.24, 19.99], [-4.1, 12.39, 21.36], [-6.84, 9.59, 21.36], [-2.74, 10.99, 22.73], [-5.47, 13.74, 22.73], [-6.84, 6.9, 24.1], [-4.1, 15.09, 24.1], [-5.47, 10.99, 25.46], [-8.21, 8.24, 25.46], [-4.12, 12.41, 26.92], [-6.85, 9.58, 26.85], [-2.67, 10.98, 28.31], [-5.55, 13.78, 28.3], [-6.88, 7.0, 29.75], [-4.25, 15.14, 29.75], [-5.21, 10.89, 30.59], [-3.09, 13.66, 31.16], [-6.64, 9.59, 32.01], [-2.29, 11.54, 6.82], [-6.04, 7.74, 6.81], [-4.7, 10.26, 8.06], [-8.98, 9.06, 8.2], [-6.9, 12.4, 7.68], [-0.07, 0.07, 9.04], [-8.16, 13.71, 9.1], [1.35, 1.4, 10.42], [-6.82, 15.09, 10.42], [-8.21, 10.99, 11.78], [0.01, 2.76, 11.8], [-6.84, 12.4, 13.15], [1.37, 4.09, 13.16], [0.0, 0.0, 14.52], [2.74, 2.75, 14.52], [1.37, 1.4, 15.89], [-6.84, 15.09, 15.89], [-8.21, 10.99, 17.26], [0.0, 2.75, 17.26], [-6.84, 12.39, 18.63], [1.37, 4.09, 18.63], [0.0, 0.0, 19.99], [2.74, 2.75, 19.99], [1.37, 1.4, 21.36], [-6.84, 15.09, 21.36], [-8.21, 10.99, 22.73], [0.0, 2.75, 22.73], [-6.84, 12.39, 24.1], [1.37, 4.09, 24.1], [0.0, 0.0, 25.46], [2.74, 2.75, 25.46], [-9.55, 12.37, 26.83], [4.06, 4.12, 26.89], [-8.26, 10.93, 28.26], [0.03, 2.75, 28.15], [-6.88, 12.34, 29.65], [1.3, 3.94, 29.75], [0.46, 0.69, 31.01], [-8.56, 13.23, 31.08], [2.65, 5.31, 32.02], [-7.76, 11.54, 6.82], [-6.04, 13.24, 6.81], [-10.17, 10.26, 8.06], [1.96, 3.56, 8.2], [4.04, 6.9, 7.68], [-0.07, 5.57, 9.04], [-2.69, 2.71, 9.1], [1.35, 6.9, 10.42], [-1.34, 4.1, 10.42], [2.73, 5.49, 11.78], [0.01, 8.25, 11.8], [-1.37, 1.41, 13.15], [1.37, 9.59, 13.16], [0.0, 5.5, 14.52], [-2.74, 2.75, 14.52], [1.37, 6.9, 15.89], [-1.37, 4.09, 15.89], [2.74, 5.5, 17.26], [-0.0, 8.24, 17.26], [-1.37, 1.4, 18.63], [1.37, 9.59, 18.63], [0.0, 5.5, 19.99], [-2.74, 2.75, 19.99], [1.37, 6.9, 21.36], [-1.37, 4.09, 21.36], [2.74, 5.5, 22.73], [-0.0, 8.24, 22.73], [-1.37, 1.4, 24.1], [1.37, 9.59, 24.1], [0.0, 5.5, 25.46], [-2.74, 2.75, 25.46], [1.44, 6.84, 26.83], [-1.32, 4.06, 26.78], [2.71, 5.49, 28.41], [0.05, 8.29, 27.97], [-1.38, 1.6, 29.64], [-4.16, 4.22, 29.26], [-0.25, 6.58, 31.53], [-2.75, 3.28, 30.75], [-0.58, 4.18, 31.22], [3.18, 6.05, 6.82], [-0.57, 2.25, 6.81], [0.78, 4.77, 8.06], [-3.51, 3.56, 8.2], [-8.95, 10.73, 45.03], [-7.76, 12.96, 44.46], [0.15, 0.96, 43.62], [-5.64, 11.84, 43.43], [-8.12, 11.01, 42.49], [-5.11, 15.68, 41.69], [-6.48, 13.4, 41.31], [1.15, 1.29, 40.32], [-7.29, 11.3, 40.03], [-5.93, 15.41, 39.18], [-8.94, 10.72, 38.33], [-7.56, 13.03, 38.01], [0.11, 0.94, 36.98], [-5.66, 11.82, 36.73], [-8.12, 11.01, 35.86], [-5.09, 15.69, 34.97], [-6.47, 13.38, 34.8], [1.23, 1.25, 33.64], [-7.32, 11.42, 33.33], [-5.87, 15.18, 32.54], [0.9, 3.04, 45.03], [2.09, 5.27, 44.46], [-0.95, 4.25, 43.62], [-6.74, 15.13, 43.43], [1.73, 3.31, 42.49], [-0.74, 2.49, 41.69], [3.37, 5.7, 41.31], [0.05, 4.58, 40.32], [2.56, 3.6, 40.03], [-1.55, 2.22, 39.18], [0.9, 3.02, 38.33], [2.29, 5.33, 38.01], [-0.98, 4.22, 36.98], [-6.75, 15.14, 36.71], [1.74, 3.3, 35.83], [-0.7, 2.48, 34.92], [3.33, 5.64, 34.75], [0.25, 4.62, 33.7], [2.64, 3.38, 33.3], [-1.52, 2.0, 32.46], [-0.2, 6.33, 45.03], [1.0, 8.56, 44.46], [-2.04, 7.55, 43.62], [3.11, 7.44, 43.43], [0.63, 6.61, 42.49], [-1.83, 5.79, 41.69], [-3.19, 3.5, 41.31], [-1.04, 7.88, 40.32], [1.46, 6.9, 40.03], [-2.65, 5.51, 39.18], [-0.19, 6.32, 38.33], [1.2, 8.63, 38.01], [-2.08, 7.51, 37.0], [3.1, 7.43, 36.67], [0.64, 6.61, 35.82], [-1.79, 5.76, 34.93], [-3.23, 3.49, 34.72], [-1.01, 7.92, 33.71], [1.51, 7.01, 33.31], [-2.75, 5.52, 32.45], [-1.29, 9.63, 45.03], [-5.57, 6.37, 44.46], [-3.14, 10.85, 43.62], [-3.46, 5.24, 43.43], [-0.46, 9.91, 42.49], [-2.92, 9.09, 41.69], [-4.29, 6.8, 41.31], [-2.14, 11.18, 40.32], [0.37, 10.2, 40.03], [-3.74, 8.81, 39.18], [-1.29, 9.62, 38.33], [-5.37, 6.43, 38.01], [-3.19, 10.81, 37.04], [-3.46, 5.23, 36.69], [-0.46, 9.91, 35.86], [-2.95, 9.07, 35.0], [-4.28, 6.79, 34.75], [-2.15, 11.19, 33.88], [0.36, 10.19, 33.32], [-3.95, 9.11, 32.5], [-2.39, 12.93, 45.03], [-6.66, 9.66, 44.46], [-4.23, 14.15, 43.62], [-4.55, 8.54, 43.43], [-7.02, 7.71, 42.49], [-4.02, 12.38, 41.69], [-5.38, 10.1, 41.31], [-8.7, 8.98, 40.32], [-6.2, 8.0, 40.03], [-4.84, 12.11, 39.18], [-2.38, 12.92, 38.33], [-6.46, 9.73, 38.01], [-4.28, 14.13, 37.04], [-4.56, 8.53, 36.71], [-7.01, 7.73, 35.89], [-4.0, 12.41, 35.1], [-5.45, 10.09, 34.76], [-8.55, 8.99, 33.79], [-6.13, 7.8, 33.38], [-4.81, 12.31, 32.67]], "relaxed_positions_A": [[-1.43, 6.9, 7.68], [-5.54, 5.57, 9.04], [-2.69, 8.21, 9.1], [-4.12, 6.9, 10.42], [-1.34, 9.6, 10.42], [-2.74, 5.49, 11.78], [-5.46, 8.25, 11.8], [-1.37, 6.9, 13.15], [-4.1, 9.59, 13.16], [-5.47, 5.5, 14.52], [-2.74, 8.24, 14.52], [-4.1, 6.9, 15.89], [-1.37, 9.59, 15.89], [-2.74, 5.5, 17.26], [-5.47, 8.24, 17.26], [-1.37, 6.9, 18.63], [-4.1, 9.59, 18.63], [-5.47, 5.5, 19.99], [-2.74, 8.24, 19.99], [-4.1, 6.9, 21.36], [-1.37, 9.59, 21.36], [-2.74, 5.5, 22.73], [-5.47, 8.24, 22.73], [-1.37, 6.9, 24.1], [-4.1, 9.59, 24.1], [-5.47, 5.5, 25.46], [-2.74, 8.24, 25.46], [-4.11, 6.9, 26.81], [-1.41, 9.65, 26.79], [-2.61, 5.54, 28.08], [-5.53, 8.19, 28.18], [-1.16, 6.94, 29.38], [-3.94, 9.3, 29.49], [-5.17, 5.62, 30.85], [-2.65, 7.75, 30.94], [-1.45, 9.74, 31.82], [-2.29, 6.05, 6.82], [-0.57, 7.74, 6.81], [-4.7, 4.77, 8.06], [-3.51, 9.06, 8.2], [-1.43, 12.4, 7.68], [-5.54, 11.07, 9.04], [-8.16, 8.21, 9.1], [-4.12, 12.39, 10.42], [-6.82, 9.6, 10.42], [-2.74, 10.99, 11.78], [-5.46, 13.75, 11.8], [-6.84, 6.9, 13.15], [-4.1, 15.08, 13.16], [-5.47, 10.99, 14.52], [-8.21, 8.24, 14.52], [-4.1, 12.39, 15.89], [-6.84, 9.59, 15.89], [-2.74, 10.99, 17.26], [-5.47, 13.74, 17.26], [-6.84, 6.9, 18.63], [-4.1, 15.09, 18.63], [-5.47, 10.99, 19.99], [-8.21, 8.24, 19.99], [-4.1, 12.39, 21.36], [-6.84, 9.59, 21.36], [-2.74, 10.99, 22.73], [-5.47, 13.74, 22.73], [-6.84, 6.9, 24.1], [-4.1, 15.09, 24.1], [-5.47, 10.99, 25.46], [-8.21, 8.24, 25.46], [-4.11, 12.4, 26.92], [-6.85, 9.59, 26.84], [-2.66, 11.0, 28.33], [-5.55, 13.78, 28.28], [-6.85, 7.02, 29.77], [-4.24, 15.11, 29.75], [-5.22, 10.88, 30.62], [-3.08, 13.61, 31.19], [-6.66, 9.62, 32.04], [-2.29, 11.54, 6.82], [-6.04, 7.74, 6.81], [-4.7, 10.26, 8.06], [-8.98, 9.06, 8.2], [-6.9, 12.4, 7.68], [-0.07, 0.07, 9.04], [-8.16, 13.71, 9.1], [1.35, 1.4, 10.42], [-6.82, 15.09, 10.42], [-8.21, 10.99, 11.78], [0.01, 2.76, 11.8], [-6.84, 12.4, 13.15], [1.37, 4.09, 13.16], [0.0, 0.0, 14.52], [2.74, 2.75, 14.52], [1.37, 1.4, 15.89], [-6.84, 15.09, 15.89], [-8.21, 10.99, 17.26], [0.0, 2.75, 17.26], [-6.84, 12.39, 18.63], [1.37, 4.09, 18.63], [0.0, 0.0, 19.99], [2.74, 2.75, 19.99], [1.37, 1.4, 21.36], [-6.84, 15.09, 21.36], [-8.21, 10.99, 22.73], [0.0, 2.75, 22.73], [-6.84, 12.39, 24.1], [1.37, 4.09, 24.1], [0.0, 0.0, 25.46], [2.74, 2.75, 25.46], [-9.56, 12.35, 26.84], [4.05, 4.13, 26.89], [-8.25, 10.93, 28.28], [0.01, 2.72, 28.16], [-6.89, 12.37, 29.66], [1.29, 3.9, 29.73], [0.46, 0.66, 31.06], [-8.58, 13.22, 31.1], [2.61, 5.36, 32.07], [-7.76, 11.54, 6.82], [-6.04, 13.24, 6.81], [-10.17, 10.26, 8.06], [1.96, 3.56, 8.2], [4.04, 6.9, 7.68], [-0.07, 5.57, 9.04], [-2.69, 2.71, 9.1], [1.35, 6.9, 10.42], [-1.34, 4.1, 10.42], [2.73, 5.49, 11.78], [0.01, 8.25, 11.8], [-1.37, 1.41, 13.15], [1.37, 9.59, 13.16], [0.0, 5.5, 14.52], [-2.74, 2.75, 14.52], [1.37, 6.9, 15.89], [-1.37, 4.09, 15.89], [2.74, 5.5, 17.26], [0.0, 8.24, 17.26], [-1.37, 1.4, 18.63], [1.37, 9.59, 18.63], [0.0, 5.5, 19.99], [-2.74, 2.75, 19.99], [1.37, 6.9, 21.36], [-1.37, 4.09, 21.36], [2.74, 5.5, 22.73], [0.0, 8.24, 22.73], [-1.37, 1.4, 24.1], [1.37, 9.59, 24.1], [0.0, 5.5, 25.46], [-2.74, 2.75, 25.46], [1.44, 6.82, 26.83], [-1.32, 4.06, 26.78], [2.69, 5.47, 28.42], [0.05, 8.29, 27.96], [-1.38, 1.56, 29.67], [-4.16, 4.21, 29.26], [-0.3, 6.62, 31.61], [-2.69, 3.35, 30.76], [-0.51, 4.19, 31.28], [3.18, 6.05, 6.82], [-0.57, 2.25, 6.81], [0.78, 4.77, 8.06], [-3.51, 3.56, 8.2], [-8.96, 10.75, 45.11], [-7.76, 12.98, 44.54], [0.14, 0.98, 43.7], [-5.65, 11.86, 43.51], [-8.12, 11.03, 42.57], [-5.12, 15.71, 41.77], [-6.48, 13.42, 41.38], [1.14, 1.31, 40.4], [-7.3, 11.32, 40.1], [-5.93, 15.43, 39.26], [-8.95, 10.74, 38.41], [-7.56, 13.05, 38.09], [0.11, 0.95, 37.07], [-5.68, 11.84, 36.79], [-8.14, 11.03, 35.92], [-5.09, 15.69, 35.04], [-6.48, 13.42, 34.83], [1.19, 1.27, 33.73], [-7.34, 11.42, 33.41], [-5.9, 15.18, 32.62], [0.89, 3.06, 45.11], [2.08, 5.29, 44.54], [-0.95, 4.28, 43.7], [-6.74, 15.16, 43.51], [1.72, 3.34, 42.57], [-0.74, 2.51, 41.77], [3.36, 5.73, 41.38], [0.05, 4.61, 40.4], [2.55, 3.63, 40.1], [-1.56, 2.24, 39.26], [0.9, 3.05, 38.41], [2.28, 5.36, 38.09], [-0.99, 4.24, 37.05], [-6.77, 15.16, 36.78], [1.73, 3.32, 35.88], [-0.72, 2.51, 34.98], [3.34, 5.67, 34.81], [0.24, 4.66, 33.77], [2.62, 3.41, 33.29], [-1.54, 2.05, 32.5], [-0.2, 6.36, 45.11], [0.99, 8.59, 44.54], [-2.05, 7.57, 43.7], [3.1, 7.46, 43.51], [0.63, 6.64, 42.57], [-1.83, 5.81, 41.77], [-3.2, 3.53, 41.38], [-1.05, 7.91, 40.4], [1.46, 6.93, 40.1], [-2.65, 5.54, 39.26], [-0.2, 6.34, 38.41], [1.19, 8.65, 38.09], [-2.09, 7.54, 37.06], [3.1, 7.46, 36.75], [0.65, 6.64, 35.88], [-1.8, 5.79, 34.99], [-3.22, 3.53, 34.8], [-0.99, 7.96, 33.82], [1.51, 7.06, 33.35], [-2.74, 5.54, 32.47], [-1.3, 9.66, 45.11], [-5.57, 6.39, 44.54], [-3.14, 10.87, 43.7], [-3.46, 5.27, 43.51], [-0.46, 9.93, 42.57], [-2.93, 9.11, 41.77], [-4.29, 6.82, 41.38], [-2.14, 11.2, 40.4], [0.36, 10.22, 40.1], [-3.75, 8.83, 39.26], [-1.29, 9.64, 38.41], [-5.37, 6.45, 38.09], [-3.21, 10.84, 37.12], [-3.47, 5.25, 36.76], [-0.47, 9.96, 35.91], [-2.95, 9.1, 35.06], [-4.27, 6.82, 34.81], [-2.14, 11.21, 33.92], [0.37, 10.24, 33.35], [-3.94, 9.12, 32.55], [-2.39, 12.95, 45.11], [-6.67, 9.69, 44.54], [-4.24, 14.17, 43.7], [-4.55, 8.56, 43.51], [-7.03, 7.73, 42.57], [-4.02, 12.41, 41.77], [-5.39, 10.12, 41.38], [-8.7, 9.0, 40.4], [-6.2, 8.02, 40.1], [-4.84, 12.13, 39.26], [-2.38, 12.94, 38.41], [-6.47, 9.75, 38.09], [-4.29, 14.15, 37.12], [-4.58, 8.55, 36.77], [-7.03, 7.77, 35.94], [-4.0, 12.43, 35.14], [-5.43, 10.13, 34.79], [-8.56, 9.01, 33.84], [-6.13, 7.8, 33.4], [-4.82, 12.32, 32.68]], "largest_force_eV_per_A": 0.074}, "notes_on_the_results": {"warnings": ["Alone, the slab of Si₃Ge has states deep in its gap, as a face that isn't fully reconstructed does. Its bare levels, the dipole and the work may therefore be far from a real surface's, and so may the line-up where the crystals hardly bond.", "The joined cell has rearranged, moving an atom of Si in Si₃Ge by 2.0 Å, and another search could end elsewhere.", "The crystals have begun to react or mix, and the values include that. These atoms have lost at least half of their shortest bonds to their own crystal, and are bonded to the other: 1 Si of Si₃Ge (from Ge to Si).", "Alone, the slab of Si₃Ge has rearranged, moving an atom of Ge by 3.7 Å. Its bare levels are that slab's, and the work is measured against it."]}, "run_times": ["structure search with the learned potential PET-MAD and D3 (260 atoms): 759 s on 16 vCPUs (Intel Xeon).", "r²SCAN+rVV10 potentials and edges of a bulk crystal in our DFT code (4 atoms): 4 s on 16 vCPUs (AMD EPYC).", "HSE06 band edges of a bulk crystal in our DFT code (4 atoms): 7 s on 16 vCPUs (AMD EPYC).", "r²SCAN+rVV10 relaxation of a slab in our DFT code, 7 runs (100 to 260 atoms): 122 to 1,302 s each on 16 vCPUs (AMD EPYC, Intel Xeon).", "r²SCAN+rVV10 single point of a slab in our DFT code, 3 runs (260 atoms): 204 to 257 s each on 60 vCPUs (AMD EPYC, Intel Xeon).", "r²SCAN+rVV10 single point of a slab in our DFT code, 4 runs (100 to 160 atoms): 25 to 146 s each on 16 vCPUs (AMD EPYC)."]}